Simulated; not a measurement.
{"formula": "FePd4Cu", "space_group": "Cmmm", "property": "magnetic ground state among collinear orders", "method": {"name": "r²SCAN", "program": "dft", "known_error": "On metals of V to Ni other than oxides and halides in our tests, it told rightly whether a magnet has a net moment or is an antiferromagnet in 82 of 96, made strong magnets' net moments 14% too large on average, and gave moments to 13 of 22 that have no magnetic order. Its competing phases and elements may have used one too. Put on one zero, their energies agreed within 0.13 meV per atom in nine of ten, but about one magnetic run in fifty ended in another state."}, "notes": ["The moments are spins alone, and a site's is that within a sphere whose radius is about 0.4 of its atom's shortest bond.", "A label such as Pd1 counts that element's sites, in the structure's order.", "Moments that are too large can reverse the polarisation's sign, as they do in iron.", "In our tests r²SCAN made most magnetic metals' net moments too large, a few by over half. A weak moment can be several times too large, and even a large one may not be real."], "caution": "Some of these results are doubtful; see the notes after them.", "structure": {"cell": {"a": 3.944, "b": 10.829, "c": 3.933}, "sites": [["Fe", "2a", 0, 0, 0], ["Pd", "4i", 0, 0.3439, 0], ["Pd", "4j", 0, 0.1575, 0.5], ["Cu", "2c", 0.5, 0, 0.5]], "relaxed_in": "r²SCAN", "starting_structure": "a guess, made by putting other elements into another crystal's structure, and relaxing or resizing it with learned potentials"}, "values": {"magnetic_order": "ferromagnetic", "kind_of_order_is_decided_in_this_method": true, "net_moment_μB_per_formula_unit": 4.49, "magnetisation_T": 0.62, "site_moments_μB": {"Fe": 3.52, "Pd1": 0.25, "Pd2": 0.26, "Cu": 0.06}, "spin_polarisation_at_fermi_level_percent": -49, "list_of_orders": [{"order": "parallel spins", "energy_meV_per_magnetic_atom": 0}, {"order": "spins opposed in none of the Fe–Fe pairs at 3.94 Å and half at 5.76 Å", "energy_meV_per_magnetic_atom": 0.4}, {"order": "spins opposed in none of the Fe–Fe pairs at 3.94 Å and all at 5.76 Å", "energy_meV_per_magnetic_atom": 47}, {"order": "spins opposed in half of the Fe–Fe pairs at 3.94 Å and none at 5.76 Å", "energy_meV_per_magnetic_atom": 56}, {"order": "spins opposed in all of the Fe–Fe pairs at 3.94 Å and half at 5.76 Å", "energy_meV_per_magnetic_atom": 106}]}, "ground_state": {"method": "r²SCAN", "program": "dft", "energy_above_hull_meV_per_atom": 0}, "notes_on_the_results": {"notes": ["By their coarse meshes of k-points, the list's energies can be several meV off.", "The polarisation is averaged over about 0.1 eV, and is negative since it favours the minority spin.", "This is the lowest state found from eight collinear starts. The list's distances and energies, per Fe, are from rougher runs with fewer k-points, on the structure relaxed from parallel spins. With the two compared states relaxed and with the full k-points, the best other state lies 6.5 meV per Fe higher. The best other state turns over less often than the simplest orders do, as with two layers up and two down, or unevenly, as with one spin in four. Against parallel spins, the lowest of the simplest lies at +48 meV per Fe with the full k-points. The list leaves out further states, from +70 up."]}}